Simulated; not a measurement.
{"series": "Thermal ALD on W(110) with HI and then H2", "what_changes": "the metal's precursor", "about": "These values are gathered from the members' own records, and the series may have further members that aren't given here. A pair of members is compared in the methods that have both. The methods disagree on it if two put it in opposite orders, each by more than any stated margin, and it's otherwise too close to tell if one is within that margin. Signs are counted likewise. A percentage is null where the mean size is within the margin. Agreement between methods doesn't show that they're right.", "quantities": [{"quantity": "the lowest temperature at which the film grows, limited or not, in K", "methods_and_checks": ["Our own mean-field simulations of thermal ALD on one face of the film, every 25 °C from 50 to 650 °C, with rate constants from plane-wave DFT: rev-vdW-DF2's structures and vibrations, and each functional's single points. Doses are 10 Pa of the precursor for 2 s and 100 Pa of each co-reactant for 10 s. optB88-vdW is close kin to rev-vdW-DF2, and RPBE has no dispersion, which can give a molecule a false barrier to landing. The model has only the film's own surface and buries free carbon only where a quantity says so, so it can miss the decomposition that ends a real window. It assumes that by-products never return, so that an uphill cycle can run, that a dose of Si or B limits itself, and that just one layer of a compound film can react in a cycle, and mixes freely. It also assumes that H and a co-reactant's own species don't crowd the precursor's, though in DFT's layers they do. Many windows rest on that, so a note gives rev-vdW-DF2's value with shared crowding where it differs. Each cycle has its own list of steps, whose choice can change a carbon-bearing precursor's growth hundreds of times, and decide whether there is any. A full layer can jam, since a step's products need their whole size in it, which can give a false lack of growth. Growth can be very sensitive to those sizes: making one residue 7% smaller cut one cycle's a hundredfold, and giving fragments that differ only in H their own sizes, in place of one, moved some onsets by over 200 K, in several functionals alike. Growth counts as the film's where it's near its composition, the precursor doesn't go on depositing with its residues, and no one foreign solid stays favoured, with over one atom a nm² of its foreign elements on the face, through all the doses (in unlimited growth, the precursor's) of the last cycle, or of most of the last ones where they swing. One usually is after some dose, so a real film may be impure. Growth doesn't count as self-limited where a longer dose of the precursor, or of a co-reactant with Al or Zn, was found to raise the deposit steeply, to several layers. All four functionals put every checked deposition from a halide, a carbonyl or RuO4 too far uphill, by about half of its enthalpy's mean size, so a lack of growth, or etching, may be false even where they agree. This model missed our pass mark against published processes (70% of each outcome right, and temperatures within 50 K, better than guessing their median and 75% in order). So did an earlier version, whose cases guided its changes. It ran at its own doses, on flat faces, and is fitted to no case, but wasn't built blind to any. Growth counted, self-limited or not, at any temperature that the paper tried, unless one foreign solid stayed favoured. The figures are rev-vdW-DF2's. Its new cases are too few for a pass. Of 6 processes that grew the metal, it grew it in 3, but all of those are just old cases with one more dose. In 6 that grew an oxide or a nitride, it grew no metal, but nothing else either. For 7 precursors, its temperatures of decomposition were a mean 219 K from the published ones (42% of the absolute temperature; +162 K with its sign), or 120 K (23%; +40 K) if their carbon can become graphite, against 85 K for guessing their median. Many of the published ones are only upper bounds, and one is disputed. On the old cases, which are no test of the changes, it grew the metal in 19 of the 24 that did (RPBE in 4, and rev-vdW-DF2 in 2 if every adsorbate crowds every other), and wrongly in 3 of the 11 that didn't. It was off by 78 K (16%; +58 K) in 18 lowest reported temperatures of growth, against 47 K for guessing, and by 267 K (50%; +255 K) in 8 of decomposition, or 126 K (24%; +37 K) with graphite, against 86 K. Temperatures outside 50 to 650 °C count as those ends, and without graphite 9 of the 15 precursors didn't decompose below 650 °C. Most of the processes that grew the metal burn the ligands of Ru, Rh or Ir, and none confirms the model's growth from a chloride, or of a silicide or an aluminide. The model also missed our pass mark on published processes for Co, Cu, Ni, Pt, W and four nitrides, with no silicide or aluminide among them. They were listed beforehand, but the model was then changed after runs on closely related cycles, and a few weren't calculated. In rev-vdW-DF2 it grew the metal in 13 of 15 that did (7 if every adsorbate crowds every other, and 4 in RPBE), though two of those were only a Cu precursor's own decomposition. The count stayed at 13 until more of nitrogen's steps were added, which made it 14, but that came after these results had been seen, so the gain is no test. It grew the metal in just 2 of 12 more that had been set aside as poorer tests. It grew a conducting nitride in 2 of 10 that did, and only from 450 °C. Of 28 that gave an oxide, another nitride or nothing, it wrongly grew the conductor in 11 (4 with that crowding), and nothing in 14. With O₂ or O₃ as the only co-reactant, all 12 processes of Co, Cu, Ni and W really gave oxides, but it gave the metal in 7. It was off by a mean 122 K (23% of the absolute temperature; +89 K with its sign) in 11 lowest reported temperatures of growth, most of all on the nitrides, against 79 K for guessing their median. In 11 temperatures of decomposition, many only bounds and none on Cu or Ni, it was off by 264 K (51%; +264 K), or 135 K (26%; +84 K) with graphite, against 66 K. Those figures count as 650 °C the 2 that didn't grow below that, and the 7 that didn't decompose (1 with graphite)."], "members": [{"member": "W((CH3)3CN)2(N(CH3)2)2", "note": "None up to 923 K in rev-vdW-DF2, r²SCAN+rVV10, optB88-vdW and RPBE. The precursor's carbon has no sink in the model's main runs, so any that stays shuts the face, and limits the growth by assumption. A lack of deposition by the precursor alone, or a window's upper end, is therefore no sign that it's stable. In the other limit, if its carbon can also become graphite with no barrier, which may be too easy, the precursor alone first goes on depositing at 450 °C in rev-vdW-DF2. Only bare C atoms and chains become graphite, so any other fragments can jam the face, and delay that by over 100 K."}, {"member": "W(C6H6)2", "note": "None up to 923 K in rev-vdW-DF2, r²SCAN+rVV10, optB88-vdW and RPBE. The precursor's carbon has no sink in the model's main runs, so any that stays shuts the face, and limits the growth by assumption. A lack of deposition by the precursor alone, or a window's upper end, is therefore no sign that it's stable. In the other limit, if its carbon can also become graphite with no barrier, which may be too easy, the precursor alone first goes on depositing at 200 °C in rev-vdW-DF2. Only bare C atoms and chains become graphite, so any other fragments can jam the face, and delay that by over 100 K. "}, {"member": "W(CH3)6", "note": "None up to 923 K in rev-vdW-DF2, r²SCAN+rVV10, optB88-vdW and RPBE. The precursor's carbon has no sink in the model's main runs, so any that stays shuts the face, and limits the growth by assumption. A lack of deposition by the precursor alone, or a window's upper end, is therefore no sign that it's stable. In the other limit, if its carbon can also become graphite with no barrier, which may be too easy, the precursor alone first goes on depositing at 100 °C in rev-vdW-DF2. Only bare C atoms and chains become graphite, so any other fragments can jam the face, and delay that by over 100 K."}, {"member": "W(CO)6", "note": "None up to 923 K in rev-vdW-DF2, r²SCAN+rVV10, optB88-vdW and RPBE. The precursor's carbon has no sink in the model's main runs, so any that stays shuts the face, and limits the growth by assumption. A lack of deposition by the precursor alone, or a window's upper end, is therefore no sign that it's stable. In the other limit, if its carbon can also become graphite with no barrier, which may be too easy, the precursor alone still stops up to 650 °C in rev-vdW-DF2. Other residues, or fragments that don't reach bare C, can still shut the face, so that is no sign of stability either."}, {"member": "WBr5", "note": "With shared crowding, 373 K. Its outcome depends on steps whose tops weren't found. WBr4 (which is assumed to be as volatile as WCl4) leaves as fast as its vapour pressure in the model allows at 150 °C in rev-vdW-DF2; 75 °C in r²SCAN+rVV10; 175 to 200 °C in optB88-vdW. That rate is an upper bound, and the pressure can be several powers of ten off, so any etching, onset or end of growth there is unsure. Up to 400 °C the film is etched as WBr4 (which is assumed to be as volatile as WCl4) in only some functionals (400 °C in RPBE), so that may be their error.", "rev-vdW-DF2": 348.0, "r²SCAN+rVV10": 373.0, "optB88-vdW": 373.0, "RPBE": 498.0}, {"member": "WCl5", "note": "At 325 °C rev-vdW-DF2 favours solid WCl3 after WCl5, by 0.12 eV an atom. The model keeps such atoms on top, for another dose to remove, so a real film may be less pure, or that solid. Its outcome depends on steps whose tops weren't found. WCl4 leaves as fast as its vapour pressure in the model allows at 125 to 150 °C in rev-vdW-DF2; 75 to 100 °C in r²SCAN+rVV10; 150 to 200 °C in optB88-vdW. That rate is an upper bound, and the pressure can be several powers of ten off, so any etching, onset or end of growth there is unsure. ", "rev-vdW-DF2": 373.0, "r²SCAN+rVV10": 573.0, "optB88-vdW": 373.0, "RPBE": 598.0}, {"member": "WCl6", "note": "With shared crowding, 623 K. At 350 °C rev-vdW-DF2 favours solid WCl3 after WCl6, by 0.16 eV an atom. The model keeps such atoms on top, for another dose to remove, so a real film may be less pure, or that solid. WCl5 leaves as fast as its vapour pressure in the model allows at 50 to 75 °C in optB88-vdW. That rate is an upper bound, and the pressure can be several powers of ten off, so any etching, onset or end of growth there is unsure.", "rev-vdW-DF2": 548.0, "r²SCAN+rVV10": 573.0, "optB88-vdW": 548.0, "RPBE": 548.0}, {"member": "WF6", "note": "With shared crowding, 748 K.", "rev-vdW-DF2": 498.0, "r²SCAN+rVV10": 548.0, "optB88-vdW": 498.0, "RPBE": 473.0}, {"member": "WH2Cp2", "note": "None up to 923 K in rev-vdW-DF2, r²SCAN+rVV10, optB88-vdW and RPBE. The cycles already deposit from 823 K in RPBE (solid WC), and only the favouring of that solid keeps this from counting. How much of it would form wasn't calculated. As the precursor lands, a ligand already lets go of much of its hold on the metal, so its binding includes that, and its first barriers aren't those of the whole molecule. Whether a search finds such a form is partly chance, and can make similar precursors' binding differ by over 2 eV. The precursor's carbon has no sink in the model's main runs, so any that stays shuts the face, and limits the growth by assumption. A lack of deposition by the precursor alone, or a window's upper end, is therefore no sign that it's stable. In the other limit, if its carbon can also become graphite with no barrier, which may be too easy, the precursor alone first goes on depositing at 150 °C in rev-vdW-DF2. Only bare C atoms and chains become graphite, so any other fragments can jam the face, and delay that by over 100 K."}, {"member": "WO2Cl2", "note": "None up to 923 K in rev-vdW-DF2, r²SCAN+rVV10, optB88-vdW and RPBE. In rev-vdW-DF2 WO2Cl2's dose is over 10,000 times its vapour pressure at 50 °C, so it would probably just condense there. The model doesn't let it, so any growth there may be false. Near or below the simulated amounts of O*, DFT's layers rebuild the face or react, so their saturation is unsure, and a real face may go on reacting."}, {"member": "WOCl4", "note": "None up to 923 K in r²SCAN+rVV10. With shared crowding, 373 K. At 300 °C rev-vdW-DF2 favours solid WCl3 after WOCl4, by 0.13 eV an atom. The model keeps such atoms on top, for another dose to remove, so a real film may be less pure, or that solid. WCl4 or WO2I2 (which is assumed to be as volatile as WO2Cl2) or WOCl3 leaves as fast as its vapour pressure in the model allows at 125 to 150 °C in rev-vdW-DF2; 75 °C in r²SCAN+rVV10; 75 and 150 to 175 °C in optB88-vdW. That rate is an upper bound, and the pressure can be several powers of ten off, so any etching, onset or end of growth there is unsure. At 75 °C in rev-vdW-DF2 the face grows under a layer of WI3*, whose volatility is assumed and whose size is rough, so that growth may be false.", "rev-vdW-DF2": 348.0, "optB88-vdW": 373.0, "RPBE": 598.0}, {"member": "WOF4", "note": "None up to 923 K in rev-vdW-DF2, r²SCAN+rVV10, optB88-vdW and RPBE. WO2F2 leaves as fast as its vapour pressure in the model allows at 200 to 250 °C in r²SCAN+rVV10; 175 to 200 °C in optB88-vdW. That rate is an upper bound, and the pressure can be several powers of ten off, so any etching, onset or end of growth there is unsure. Up to 400 °C the film is etched as WO2F2 in only some functionals (400 °C in RPBE), so that may be their error. Near or below the simulated amounts of O*, DFT's layers rebuild the face or react, so their saturation is unsure, and a real face may go on reacting."}], "agreement": {"margin": 25.0, "all methods but RPBE": {"on_each_member's_sign": {"agree": 5, "disagree": 0}, "on_each_pair's_order": {"agree": 4, "disagree": 0, "too_close_to_tell": 6}}, "all methods": {"on_each_member's_sign": {"agree": 5, "disagree": 0}, "on_each_pair's_order": {"agree": 1, "disagree": 4, "too_close_to_tell": 5}}, "optB88-vdW against rev-vdW-DF2": {"on_each_member's_sign": {"agree": 5, "disagree": 0}, "on_each_pair's_order": {"agree": 7, "disagree": 0, "too_close_to_tell": 3}, "mean_difference": 10.0, "mean_absolute_difference_as_percent_of_the_mean_size": 2.4, "mean_absolute_difference_in_changes_between_members_as_percent_of_their_mean_size": 13.6}, "r²SCAN+rVV10 against rev-vdW-DF2": {"on_each_member's_sign": {"agree": 4, "disagree": 0}, "on_each_pair's_order": {"agree": 2, "disagree": 0, "too_close_to_tell": 4}, "mean_difference": 75.0, "mean_absolute_difference_as_percent_of_the_mean_size": 17.0, "mean_absolute_difference_in_changes_between_members_as_percent_of_their_mean_size": 75.9}, "RPBE against rev-vdW-DF2": {"on_each_member's_sign": {"agree": 5, "disagree": 0}, "on_each_pair's_order": {"agree": 2, "disagree": 4, "too_close_to_tell": 4}, "mean_difference": 120.0, "mean_absolute_difference_as_percent_of_the_mean_size": 30.7, "mean_absolute_difference_in_changes_between_members_as_percent_of_their_mean_size": 140.9}}}, {"quantity": "the lowest temperature at which one dose of the precursor by itself leaves a C atom a nm² in broken ligands, in K", "methods_and_checks": ["Our own mean-field simulations of thermal ALD on one face of the film, every 25 °C from 50 to 650 °C, with rate constants from plane-wave DFT: rev-vdW-DF2's structures and vibrations, and each functional's single points. Doses are 10 Pa of the precursor for 2 s and 100 Pa of each co-reactant for 10 s. optB88-vdW is close kin to rev-vdW-DF2, and RPBE has no dispersion, which can give a molecule a false barrier to landing. The model has only the film's own surface and buries free carbon only where a quantity says so, so it can miss the decomposition that ends a real window. It assumes that by-products never return, so that an uphill cycle can run, that a dose of Si or B limits itself, and that just one layer of a compound film can react in a cycle, and mixes freely. It also assumes that H and a co-reactant's own species don't crowd the precursor's, though in DFT's layers they do. Many windows rest on that, so a note gives rev-vdW-DF2's value with shared crowding where it differs. Each cycle has its own list of steps, whose choice can change a carbon-bearing precursor's growth hundreds of times, and decide whether there is any. A full layer can jam, since a step's products need their whole size in it, which can give a false lack of growth. Growth can be very sensitive to those sizes: making one residue 7% smaller cut one cycle's a hundredfold, and giving fragments that differ only in H their own sizes, in place of one, moved some onsets by over 200 K, in several functionals alike. Growth counts as the film's where it's near its composition, the precursor doesn't go on depositing with its residues, and no one foreign solid stays favoured, with over one atom a nm² of its foreign elements on the face, through all the doses (in unlimited growth, the precursor's) of the last cycle, or of most of the last ones where they swing. One usually is after some dose, so a real film may be impure. Growth doesn't count as self-limited where a longer dose of the precursor, or of a co-reactant with Al or Zn, was found to raise the deposit steeply, to several layers. All four functionals put every checked deposition from a halide, a carbonyl or RuO4 too far uphill, by about half of its enthalpy's mean size, so a lack of growth, or etching, may be false even where they agree. This model missed our pass mark against published processes (70% of each outcome right, and temperatures within 50 K, better than guessing their median and 75% in order). So did an earlier version, whose cases guided its changes. It ran at its own doses, on flat faces, and is fitted to no case, but wasn't built blind to any. Growth counted, self-limited or not, at any temperature that the paper tried, unless one foreign solid stayed favoured. The figures are rev-vdW-DF2's. Its new cases are too few for a pass. Of 6 processes that grew the metal, it grew it in 3, but all of those are just old cases with one more dose. In 6 that grew an oxide or a nitride, it grew no metal, but nothing else either. For 7 precursors, its temperatures of decomposition were a mean 219 K from the published ones (42% of the absolute temperature; +162 K with its sign), or 120 K (23%; +40 K) if their carbon can become graphite, against 85 K for guessing their median. Many of the published ones are only upper bounds, and one is disputed. On the old cases, which are no test of the changes, it grew the metal in 19 of the 24 that did (RPBE in 4, and rev-vdW-DF2 in 2 if every adsorbate crowds every other), and wrongly in 3 of the 11 that didn't. It was off by 78 K (16%; +58 K) in 18 lowest reported temperatures of growth, against 47 K for guessing, and by 267 K (50%; +255 K) in 8 of decomposition, or 126 K (24%; +37 K) with graphite, against 86 K. Temperatures outside 50 to 650 °C count as those ends, and without graphite 9 of the 15 precursors didn't decompose below 650 °C. Most of the processes that grew the metal burn the ligands of Ru, Rh or Ir, and none confirms the model's growth from a chloride, or of a silicide or an aluminide. The model also missed our pass mark on published processes for Co, Cu, Ni, Pt, W and four nitrides, with no silicide or aluminide among them. They were listed beforehand, but the model was then changed after runs on closely related cycles, and a few weren't calculated. In rev-vdW-DF2 it grew the metal in 13 of 15 that did (7 if every adsorbate crowds every other, and 4 in RPBE), though two of those were only a Cu precursor's own decomposition. The count stayed at 13 until more of nitrogen's steps were added, which made it 14, but that came after these results had been seen, so the gain is no test. It grew the metal in just 2 of 12 more that had been set aside as poorer tests. It grew a conducting nitride in 2 of 10 that did, and only from 450 °C. Of 28 that gave an oxide, another nitride or nothing, it wrongly grew the conductor in 11 (4 with that crowding), and nothing in 14. With O₂ or O₃ as the only co-reactant, all 12 processes of Co, Cu, Ni and W really gave oxides, but it gave the metal in 7. It was off by a mean 122 K (23% of the absolute temperature; +89 K with its sign) in 11 lowest reported temperatures of growth, most of all on the nitrides, against 79 K for guessing their median. In 11 temperatures of decomposition, many only bounds and none on Cu or Ni, it was off by 264 K (51%; +264 K), or 135 K (26%; +84 K) with graphite, against 66 K. Those figures count as 650 °C the 2 that didn't grow below that, and the 7 that didn't decompose (1 with graphite)."], "members": [{"member": "W((CH3)3CN)2(N(CH3)2)2", "note": "Perhaps lower in rev-vdW-DF2, r²SCAN+rVV10, optB88-vdW and RPBE. The precursor's carbon has no sink in the model's main runs, so any that stays shuts the face, and limits the growth by assumption. A lack of deposition by the precursor alone, or a window's upper end, is therefore no sign that it's stable. In the other limit, if its carbon can also become graphite with no barrier, which may be too easy, the precursor alone first goes on depositing at 450 °C in rev-vdW-DF2. Only bare C atoms and chains become graphite, so any other fragments can jam the face, and delay that by over 100 K.", "rev-vdW-DF2": 323.0, "r²SCAN+rVV10": 323.0, "optB88-vdW": 323.0, "RPBE": 323.0}, {"member": "W(C6H6)2", "note": "None up to 923 K in RPBE. Perhaps lower in rev-vdW-DF2, r²SCAN+rVV10 and optB88-vdW. The precursor's carbon has no sink in the model's main runs, so any that stays shuts the face, and limits the growth by assumption. A lack of deposition by the precursor alone, or a window's upper end, is therefore no sign that it's stable. In the other limit, if its carbon can also become graphite with no barrier, which may be too easy, the precursor alone first goes on depositing at 200 °C in rev-vdW-DF2. Only bare C atoms and chains become graphite, so any other fragments can jam the face, and delay that by over 100 K.", "rev-vdW-DF2": 323.0, "r²SCAN+rVV10": 323.0, "optB88-vdW": 323.0}, {"member": "W(CH3)6", "note": "None up to 923 K in RPBE. Perhaps lower in rev-vdW-DF2, r²SCAN+rVV10 and optB88-vdW. The precursor's carbon has no sink in the model's main runs, so any that stays shuts the face, and limits the growth by assumption. A lack of deposition by the precursor alone, or a window's upper end, is therefore no sign that it's stable. In the other limit, if its carbon can also become graphite with no barrier, which may be too easy, the precursor alone first goes on depositing at 100 °C in rev-vdW-DF2. Only bare C atoms and chains become graphite, so any other fragments can jam the face, and delay that by over 100 K.", "rev-vdW-DF2": 323.0, "r²SCAN+rVV10": 323.0, "optB88-vdW": 323.0}, {"member": "W(CO)6", "note": "None up to 923 K in RPBE. Perhaps lower in r²SCAN+rVV10 and optB88-vdW. The precursor's carbon has no sink in the model's main runs, so any that stays shuts the face, and limits the growth by assumption. A lack of deposition by the precursor alone, or a window's upper end, is therefore no sign that it's stable. In the other limit, if its carbon can also become graphite with no barrier, which may be too easy, the precursor alone still stops up to 650 °C in rev-vdW-DF2. Other residues, or fragments that don't reach bare C, can still shut the face, so that is no sign of stability either.", "rev-vdW-DF2": 548.0, "r²SCAN+rVV10": 323.0, "optB88-vdW": 323.0}, {"member": "WH2Cp2", "note": "Perhaps lower in rev-vdW-DF2, r²SCAN+rVV10, optB88-vdW and RPBE. As the precursor lands, a ligand already lets go of much of its hold on the metal, so its binding includes that, and its first barriers aren't those of the whole molecule. Whether a search finds such a form is partly chance, and can make similar precursors' binding differ by over 2 eV. The precursor's carbon has no sink in the model's main runs, so any that stays shuts the face, and limits the growth by assumption. A lack of deposition by the precursor alone, or a window's upper end, is therefore no sign that it's stable. In the other limit, if its carbon can also become graphite with no barrier, which may be too easy, the precursor alone first goes on depositing at 150 °C in rev-vdW-DF2. Only bare C atoms and chains become graphite, so any other fragments can jam the face, and delay that by over 100 K.", "rev-vdW-DF2": 323.0, "r²SCAN+rVV10": 323.0, "optB88-vdW": 323.0, "RPBE": 323.0}], "agreement": {"margin": 25.0, "all methods but RPBE": {"on_each_member's_sign": {"agree": 5, "disagree": 0}, "on_each_pair's_order": {"agree": 0, "disagree": 0, "too_close_to_tell": 10}}, "all methods": {"on_each_member's_sign": {"agree": 5, "disagree": 0}, "on_each_pair's_order": {"agree": 0, "disagree": 0, "too_close_to_tell": 10}}, "r²SCAN+rVV10 against rev-vdW-DF2": {"on_each_member's_sign": {"agree": 5, "disagree": 0}, "on_each_pair's_order": {"agree": 0, "disagree": 0, "too_close_to_tell": 10}, "mean_difference": -45.0, "mean_absolute_difference_as_percent_of_the_mean_size": 12.2, "mean_absolute_difference_in_changes_between_members_as_percent_of_their_mean_size": 100.0}, "optB88-vdW against rev-vdW-DF2": {"on_each_member's_sign": {"agree": 5, "disagree": 0}, "on_each_pair's_order": {"agree": 0, "disagree": 0, "too_close_to_tell": 10}, "mean_difference": -45.0, "mean_absolute_difference_as_percent_of_the_mean_size": 12.2, "mean_absolute_difference_in_changes_between_members_as_percent_of_their_mean_size": 100.0}, "RPBE against rev-vdW-DF2": {"on_each_member's_sign": {"agree": 2, "disagree": 0}, "on_each_pair's_order": {"agree": 0, "disagree": 0, "too_close_to_tell": 1}, "mean_difference": 0.0, "mean_absolute_difference_as_percent_of_the_mean_size": 0.0, "mean_absolute_difference_in_changes_between_members_as_percent_of_their_mean_size": null}}}, {"quantity": "the lowest temperature at which the precursor by itself goes on depositing if its carbon can also become graphite with no barrier, in K", "methods_and_checks": ["Our own mean-field simulations of thermal ALD on one face of the film, every 25 °C from 50 to 650 °C, with rate constants from plane-wave DFT: rev-vdW-DF2's structures and vibrations, and each functional's single points. Doses are 10 Pa of the precursor for 2 s and 100 Pa of each co-reactant for 10 s. optB88-vdW is close kin to rev-vdW-DF2, and RPBE has no dispersion, which can give a molecule a false barrier to landing. The model has only the film's own surface and buries free carbon only where a quantity says so, so it can miss the decomposition that ends a real window. It assumes that by-products never return, so that an uphill cycle can run, that a dose of Si or B limits itself, and that just one layer of a compound film can react in a cycle, and mixes freely. It also assumes that H and a co-reactant's own species don't crowd the precursor's, though in DFT's layers they do. Many windows rest on that, so a note gives rev-vdW-DF2's value with shared crowding where it differs. Each cycle has its own list of steps, whose choice can change a carbon-bearing precursor's growth hundreds of times, and decide whether there is any. A full layer can jam, since a step's products need their whole size in it, which can give a false lack of growth. Growth can be very sensitive to those sizes: making one residue 7% smaller cut one cycle's a hundredfold, and giving fragments that differ only in H their own sizes, in place of one, moved some onsets by over 200 K, in several functionals alike. Growth counts as the film's where it's near its composition, the precursor doesn't go on depositing with its residues, and no one foreign solid stays favoured, with over one atom a nm² of its foreign elements on the face, through all the doses (in unlimited growth, the precursor's) of the last cycle, or of most of the last ones where they swing. One usually is after some dose, so a real film may be impure. Growth doesn't count as self-limited where a longer dose of the precursor, or of a co-reactant with Al or Zn, was found to raise the deposit steeply, to several layers. All four functionals put every checked deposition from a halide, a carbonyl or RuO4 too far uphill, by about half of its enthalpy's mean size, so a lack of growth, or etching, may be false even where they agree. This model missed our pass mark against published processes (70% of each outcome right, and temperatures within 50 K, better than guessing their median and 75% in order). So did an earlier version, whose cases guided its changes. It ran at its own doses, on flat faces, and is fitted to no case, but wasn't built blind to any. Growth counted, self-limited or not, at any temperature that the paper tried, unless one foreign solid stayed favoured. The figures are rev-vdW-DF2's. Its new cases are too few for a pass. Of 6 processes that grew the metal, it grew it in 3, but all of those are just old cases with one more dose. In 6 that grew an oxide or a nitride, it grew no metal, but nothing else either. For 7 precursors, its temperatures of decomposition were a mean 219 K from the published ones (42% of the absolute temperature; +162 K with its sign), or 120 K (23%; +40 K) if their carbon can become graphite, against 85 K for guessing their median. Many of the published ones are only upper bounds, and one is disputed. On the old cases, which are no test of the changes, it grew the metal in 19 of the 24 that did (RPBE in 4, and rev-vdW-DF2 in 2 if every adsorbate crowds every other), and wrongly in 3 of the 11 that didn't. It was off by 78 K (16%; +58 K) in 18 lowest reported temperatures of growth, against 47 K for guessing, and by 267 K (50%; +255 K) in 8 of decomposition, or 126 K (24%; +37 K) with graphite, against 86 K. Temperatures outside 50 to 650 °C count as those ends, and without graphite 9 of the 15 precursors didn't decompose below 650 °C. Most of the processes that grew the metal burn the ligands of Ru, Rh or Ir, and none confirms the model's growth from a chloride, or of a silicide or an aluminide. The model also missed our pass mark on published processes for Co, Cu, Ni, Pt, W and four nitrides, with no silicide or aluminide among them. They were listed beforehand, but the model was then changed after runs on closely related cycles, and a few weren't calculated. In rev-vdW-DF2 it grew the metal in 13 of 15 that did (7 if every adsorbate crowds every other, and 4 in RPBE), though two of those were only a Cu precursor's own decomposition. The count stayed at 13 until more of nitrogen's steps were added, which made it 14, but that came after these results had been seen, so the gain is no test. It grew the metal in just 2 of 12 more that had been set aside as poorer tests. It grew a conducting nitride in 2 of 10 that did, and only from 450 °C. Of 28 that gave an oxide, another nitride or nothing, it wrongly grew the conductor in 11 (4 with that crowding), and nothing in 14. With O₂ or O₃ as the only co-reactant, all 12 processes of Co, Cu, Ni and W really gave oxides, but it gave the metal in 7. It was off by a mean 122 K (23% of the absolute temperature; +89 K with its sign) in 11 lowest reported temperatures of growth, most of all on the nitrides, against 79 K for guessing their median. In 11 temperatures of decomposition, many only bounds and none on Cu or Ni, it was off by 264 K (51%; +264 K), or 135 K (26%; +84 K) with graphite, against 66 K. Those figures count as 650 °C the 2 that didn't grow below that, and the 7 that didn't decompose (1 with graphite)."], "members": [{"member": "W((CH3)3CN)2(N(CH3)2)2", "note": "No temperature can be given in RPBE. The precursor's carbon has no sink in the model's main runs, so any that stays shuts the face, and limits the growth by assumption. A lack of deposition by the precursor alone, or a window's upper end, is therefore no sign that it's stable. In the other limit, if its carbon can also become graphite with no barrier, which may be too easy, the precursor alone first goes on depositing at 450 °C in rev-vdW-DF2. Only bare C atoms and chains become graphite, so any other fragments can jam the face, and delay that by over 100 K.", "rev-vdW-DF2": 723.0, "r²SCAN+rVV10": 798.0, "optB88-vdW": 723.0}, {"member": "W(C6H6)2", "note": "No temperature can be given in RPBE. The precursor's carbon has no sink in the model's main runs, so any that stays shuts the face, and limits the growth by assumption. A lack of deposition by the precursor alone, or a window's upper end, is therefore no sign that it's stable. In the other limit, if its carbon can also become graphite with no barrier, which may be too easy, the precursor alone first goes on depositing at 200 °C in rev-vdW-DF2. Only bare C atoms and chains become graphite, so any other fragments can jam the face, and delay that by over 100 K.", "rev-vdW-DF2": 473.0, "r²SCAN+rVV10": 498.0, "optB88-vdW": 423.0}, {"member": "W(CH3)6", "note": "No temperature can be given in RPBE. With shared crowding, 423 K. The precursor's carbon has no sink in the model's main runs, so any that stays shuts the face, and limits the growth by assumption. A lack of deposition by the precursor alone, or a window's upper end, is therefore no sign that it's stable. In the other limit, if its carbon can also become graphite with no barrier, which may be too easy, the precursor alone first goes on depositing at 100 °C in rev-vdW-DF2. Only bare C atoms and chains become graphite, so any other fragments can jam the face, and delay that by over 100 K.", "rev-vdW-DF2": 373.0, "r²SCAN+rVV10": 398.0, "optB88-vdW": 373.0}, {"member": "W(CO)6", "note": "No temperature can be given in rev-vdW-DF2, r²SCAN+rVV10, optB88-vdW and RPBE. The precursor's carbon has no sink in the model's main runs, so any that stays shuts the face, and limits the growth by assumption. A lack of deposition by the precursor alone, or a window's upper end, is therefore no sign that it's stable. In the other limit, if its carbon can also become graphite with no barrier, which may be too easy, the precursor alone still stops up to 650 °C in rev-vdW-DF2. Other residues, or fragments that don't reach bare C, can still shut the face, so that is no sign of stability either."}, {"member": "WH2Cp2", "note": "With shared crowding, 448 K. As the precursor lands, a ligand already lets go of much of its hold on the metal, so its binding includes that, and its first barriers aren't those of the whole molecule. Whether a search finds such a form is partly chance, and can make similar precursors' binding differ by over 2 eV. The precursor's carbon has no sink in the model's main runs, so any that stays shuts the face, and limits the growth by assumption. A lack of deposition by the precursor alone, or a window's upper end, is therefore no sign that it's stable. In the other limit, if its carbon can also become graphite with no barrier, which may be too easy, the precursor alone first goes on depositing at 150 °C in rev-vdW-DF2. Only bare C atoms and chains become graphite, so any other fragments can jam the face, and delay that by over 100 K.", "rev-vdW-DF2": 423.0, "r²SCAN+rVV10": 448.0, "optB88-vdW": 423.0, "RPBE": 373.0}], "agreement": {"margin": 25.0, "all methods but RPBE": {"on_each_member's_sign": {"agree": 4, "disagree": 0}, "on_each_pair's_order": {"agree": 5, "disagree": 0, "too_close_to_tell": 1}}, "all methods": {"on_each_member's_sign": {"agree": 4, "disagree": 0}, "on_each_pair's_order": {"agree": 5, "disagree": 0, "too_close_to_tell": 1}}, "r²SCAN+rVV10 against rev-vdW-DF2": {"on_each_member's_sign": {"agree": 4, "disagree": 0}, "on_each_pair's_order": {"agree": 6, "disagree": 0}, "mean_difference": 37.5, "mean_absolute_difference_as_percent_of_the_mean_size": 7.5, "mean_absolute_difference_in_changes_between_members_as_percent_of_their_mean_size": 13.6}, "optB88-vdW against rev-vdW-DF2": {"on_each_member's_sign": {"agree": 4, "disagree": 0}, "on_each_pair's_order": {"agree": 5, "disagree": 0, "too_close_to_tell": 1}, "mean_difference": -12.5, "mean_absolute_difference_as_percent_of_the_mean_size": 2.5, "mean_absolute_difference_in_changes_between_members_as_percent_of_their_mean_size": 13.6}}}, {"quantity": "the width of the film's window of self-limited growth up to 400 °C, in K (25 for each temperature in it)", "methods_and_checks": ["Our own mean-field simulations of thermal ALD on one face of the film, every 25 °C from 50 to 650 °C, with rate constants from plane-wave DFT: rev-vdW-DF2's structures and vibrations, and each functional's single points. Doses are 10 Pa of the precursor for 2 s and 100 Pa of each co-reactant for 10 s. optB88-vdW is close kin to rev-vdW-DF2, and RPBE has no dispersion, which can give a molecule a false barrier to landing. The model has only the film's own surface and buries free carbon only where a quantity says so, so it can miss the decomposition that ends a real window. It assumes that by-products never return, so that an uphill cycle can run, that a dose of Si or B limits itself, and that just one layer of a compound film can react in a cycle, and mixes freely. It also assumes that H and a co-reactant's own species don't crowd the precursor's, though in DFT's layers they do. Many windows rest on that, so a note gives rev-vdW-DF2's value with shared crowding where it differs. Each cycle has its own list of steps, whose choice can change a carbon-bearing precursor's growth hundreds of times, and decide whether there is any. A full layer can jam, since a step's products need their whole size in it, which can give a false lack of growth. Growth can be very sensitive to those sizes: making one residue 7% smaller cut one cycle's a hundredfold, and giving fragments that differ only in H their own sizes, in place of one, moved some onsets by over 200 K, in several functionals alike. Growth counts as the film's where it's near its composition, the precursor doesn't go on depositing with its residues, and no one foreign solid stays favoured, with over one atom a nm² of its foreign elements on the face, through all the doses (in unlimited growth, the precursor's) of the last cycle, or of most of the last ones where they swing. One usually is after some dose, so a real film may be impure. Growth doesn't count as self-limited where a longer dose of the precursor, or of a co-reactant with Al or Zn, was found to raise the deposit steeply, to several layers. All four functionals put every checked deposition from a halide, a carbonyl or RuO4 too far uphill, by about half of its enthalpy's mean size, so a lack of growth, or etching, may be false even where they agree. This model missed our pass mark against published processes (70% of each outcome right, and temperatures within 50 K, better than guessing their median and 75% in order). So did an earlier version, whose cases guided its changes. It ran at its own doses, on flat faces, and is fitted to no case, but wasn't built blind to any. Growth counted, self-limited or not, at any temperature that the paper tried, unless one foreign solid stayed favoured. The figures are rev-vdW-DF2's. Its new cases are too few for a pass. Of 6 processes that grew the metal, it grew it in 3, but all of those are just old cases with one more dose. In 6 that grew an oxide or a nitride, it grew no metal, but nothing else either. For 7 precursors, its temperatures of decomposition were a mean 219 K from the published ones (42% of the absolute temperature; +162 K with its sign), or 120 K (23%; +40 K) if their carbon can become graphite, against 85 K for guessing their median. Many of the published ones are only upper bounds, and one is disputed. On the old cases, which are no test of the changes, it grew the metal in 19 of the 24 that did (RPBE in 4, and rev-vdW-DF2 in 2 if every adsorbate crowds every other), and wrongly in 3 of the 11 that didn't. It was off by 78 K (16%; +58 K) in 18 lowest reported temperatures of growth, against 47 K for guessing, and by 267 K (50%; +255 K) in 8 of decomposition, or 126 K (24%; +37 K) with graphite, against 86 K. Temperatures outside 50 to 650 °C count as those ends, and without graphite 9 of the 15 precursors didn't decompose below 650 °C. Most of the processes that grew the metal burn the ligands of Ru, Rh or Ir, and none confirms the model's growth from a chloride, or of a silicide or an aluminide. The model also missed our pass mark on published processes for Co, Cu, Ni, Pt, W and four nitrides, with no silicide or aluminide among them. They were listed beforehand, but the model was then changed after runs on closely related cycles, and a few weren't calculated. In rev-vdW-DF2 it grew the metal in 13 of 15 that did (7 if every adsorbate crowds every other, and 4 in RPBE), though two of those were only a Cu precursor's own decomposition. The count stayed at 13 until more of nitrogen's steps were added, which made it 14, but that came after these results had been seen, so the gain is no test. It grew the metal in just 2 of 12 more that had been set aside as poorer tests. It grew a conducting nitride in 2 of 10 that did, and only from 450 °C. Of 28 that gave an oxide, another nitride or nothing, it wrongly grew the conductor in 11 (4 with that crowding), and nothing in 14. With O₂ or O₃ as the only co-reactant, all 12 processes of Co, Cu, Ni and W really gave oxides, but it gave the metal in 7. It was off by a mean 122 K (23% of the absolute temperature; +89 K with its sign) in 11 lowest reported temperatures of growth, most of all on the nitrides, against 79 K for guessing their median. In 11 temperatures of decomposition, many only bounds and none on Cu or Ni, it was off by 264 K (51%; +264 K), or 135 K (26%; +84 K) with graphite, against 66 K. Those figures count as 650 °C the 2 that didn't grow below that, and the 7 that didn't decompose (1 with graphite)."], "members": [{"member": "W((CH3)3CN)2(N(CH3)2)2", "note": "The precursor's carbon has no sink in the model's main runs, so any that stays shuts the face, and limits the growth by assumption. A lack of deposition by the precursor alone, or a window's upper end, is therefore no sign that it's stable. In the other limit, if its carbon can also become graphite with no barrier, which may be too easy, the precursor alone first goes on depositing at 450 °C in rev-vdW-DF2. Only bare C atoms and chains become graphite, so any other fragments can jam the face, and delay that by over 100 K.", "rev-vdW-DF2": 0.0, "r²SCAN+rVV10": 0.0, "optB88-vdW": 0.0, "RPBE": 0.0}, {"member": "W(C6H6)2", "note": "The precursor's carbon has no sink in the model's main runs, so any that stays shuts the face, and limits the growth by assumption. A lack of deposition by the precursor alone, or a window's upper end, is therefore no sign that it's stable. In the other limit, if its carbon can also become graphite with no barrier, which may be too easy, the precursor alone first goes on depositing at 200 °C in rev-vdW-DF2. Only bare C atoms and chains become graphite, so any other fragments can jam the face, and delay that by over 100 K. ", "rev-vdW-DF2": 0.0, "r²SCAN+rVV10": 0.0, "optB88-vdW": 0.0, "RPBE": 0.0}, {"member": "W(CH3)6", "note": "The precursor's carbon has no sink in the model's main runs, so any that stays shuts the face, and limits the growth by assumption. A lack of deposition by the precursor alone, or a window's upper end, is therefore no sign that it's stable. In the other limit, if its carbon can also become graphite with no barrier, which may be too easy, the precursor alone first goes on depositing at 100 °C in rev-vdW-DF2. Only bare C atoms and chains become graphite, so any other fragments can jam the face, and delay that by over 100 K.", "rev-vdW-DF2": 0.0, "r²SCAN+rVV10": 0.0, "optB88-vdW": 0.0, "RPBE": 0.0}, {"member": "W(CO)6", "note": "The precursor's carbon has no sink in the model's main runs, so any that stays shuts the face, and limits the growth by assumption. A lack of deposition by the precursor alone, or a window's upper end, is therefore no sign that it's stable. In the other limit, if its carbon can also become graphite with no barrier, which may be too easy, the precursor alone still stops up to 650 °C in rev-vdW-DF2. Other residues, or fragments that don't reach bare C, can still shut the face, so that is no sign of stability either.", "rev-vdW-DF2": 0.0, "r²SCAN+rVV10": 0.0, "optB88-vdW": 0.0, "RPBE": 0.0}, {"member": "WBr5", "note": "With shared crowding, 125 K. Its outcome depends on steps whose tops weren't found. WBr4 (which is assumed to be as volatile as WCl4) leaves as fast as its vapour pressure in the model allows at 150 °C in rev-vdW-DF2; 75 °C in r²SCAN+rVV10; 175 to 200 °C in optB88-vdW. That rate is an upper bound, and the pressure can be several powers of ten off, so any etching, onset or end of growth there is unsure. Up to 400 °C the film is etched as WBr4 (which is assumed to be as volatile as WCl4) in only some functionals (400 °C in RPBE), so that may be their error.", "rev-vdW-DF2": 250.0, "r²SCAN+rVV10": 150.0, "optB88-vdW": 250.0, "RPBE": 175.0}, {"member": "WCl5", "note": "With shared crowding, 125 K. At 325 °C rev-vdW-DF2 favours solid WCl3 after WCl5, by 0.12 eV an atom. The model keeps such atoms on top, for another dose to remove, so a real film may be less pure, or that solid. Its outcome depends on steps whose tops weren't found. WCl4 leaves as fast as its vapour pressure in the model allows at 125 to 150 °C in rev-vdW-DF2; 75 to 100 °C in r²SCAN+rVV10; 150 to 200 °C in optB88-vdW. That rate is an upper bound, and the pressure can be several powers of ten off, so any etching, onset or end of growth there is unsure. ", "rev-vdW-DF2": 200.0, "r²SCAN+rVV10": 125.0, "optB88-vdW": 250.0, "RPBE": 100.0}, {"member": "WCl6", "note": "With shared crowding, 75 K. At 350 °C rev-vdW-DF2 favours solid WCl3 after WCl6, by 0.16 eV an atom. The model keeps such atoms on top, for another dose to remove, so a real film may be less pure, or that solid. WCl5 leaves as fast as its vapour pressure in the model allows at 50 to 75 °C in optB88-vdW. That rate is an upper bound, and the pressure can be several powers of ten off, so any etching, onset or end of growth there is unsure.", "rev-vdW-DF2": 150.0, "r²SCAN+rVV10": 125.0, "optB88-vdW": 150.0, "RPBE": 150.0}, {"member": "WF6", "note": "With shared crowding, 0 K.", "rev-vdW-DF2": 200.0, "r²SCAN+rVV10": 150.0, "optB88-vdW": 200.0, "RPBE": 225.0}, {"member": "WH2Cp2", "note": "As the precursor lands, a ligand already lets go of much of its hold on the metal, so its binding includes that, and its first barriers aren't those of the whole molecule. Whether a search finds such a form is partly chance, and can make similar precursors' binding differ by over 2 eV. The precursor's carbon has no sink in the model's main runs, so any that stays shuts the face, and limits the growth by assumption. A lack of deposition by the precursor alone, or a window's upper end, is therefore no sign that it's stable. In the other limit, if its carbon can also become graphite with no barrier, which may be too easy, the precursor alone first goes on depositing at 150 °C in rev-vdW-DF2. Only bare C atoms and chains become graphite, so any other fragments can jam the face, and delay that by over 100 K.", "rev-vdW-DF2": 0.0, "r²SCAN+rVV10": 0.0, "optB88-vdW": 0.0, "RPBE": 0.0}, {"member": "WO2Cl2", "note": "In rev-vdW-DF2 WO2Cl2's dose is over 10,000 times its vapour pressure at 50 °C, so it would probably just condense there. The model doesn't let it, so any growth there may be false. Near or below the simulated amounts of O*, DFT's layers rebuild the face or react, so their saturation is unsure, and a real face may go on reacting.", "rev-vdW-DF2": 0.0, "r²SCAN+rVV10": 0.0, "optB88-vdW": 0.0, "RPBE": 0.0}, {"member": "WOCl4", "note": "With shared crowding, 50 K. At 300 °C rev-vdW-DF2 favours solid WCl3 after WOCl4, by 0.13 eV an atom. The model keeps such atoms on top, for another dose to remove, so a real film may be less pure, or that solid. WCl4 or WO2I2 (which is assumed to be as volatile as WO2Cl2) or WOCl3 leaves as fast as its vapour pressure in the model allows at 125 to 150 °C in rev-vdW-DF2; 75 °C in r²SCAN+rVV10; 75 and 150 to 175 °C in optB88-vdW. That rate is an upper bound, and the pressure can be several powers of ten off, so any etching, onset or end of growth there is unsure. At 75 °C in rev-vdW-DF2 the face grows under a layer of WI3*, whose volatility is assumed and whose size is rough, so that growth may be false.", "rev-vdW-DF2": 225.0, "r²SCAN+rVV10": 0.0, "optB88-vdW": 225.0, "RPBE": 75.0}, {"member": "WOF4", "note": "WO2F2 leaves as fast as its vapour pressure in the model allows at 200 to 250 °C in r²SCAN+rVV10; 175 to 200 °C in optB88-vdW. That rate is an upper bound, and the pressure can be several powers of ten off, so any etching, onset or end of growth there is unsure. Up to 400 °C the film is etched as WO2F2 in only some functionals (400 °C in RPBE), so that may be their error. Near or below the simulated amounts of O*, DFT's layers rebuild the face or react, so their saturation is unsure, and a real face may go on reacting.", "rev-vdW-DF2": 0.0, "r²SCAN+rVV10": 0.0, "optB88-vdW": 0.0, "RPBE": 0.0}], "agreement": {"margin": 25.0, "all methods but RPBE": {"on_each_member's_sign": {"agree": 4, "disagree": 0, "too_close_to_tell": 8}, "on_each_pair's_order": {"agree": 28, "disagree": 1, "too_close_to_tell": 37}}, "all methods": {"on_each_member's_sign": {"agree": 4, "disagree": 0, "too_close_to_tell": 8}, "on_each_pair's_order": {"agree": 28, "disagree": 4, "too_close_to_tell": 34}}, "r²SCAN+rVV10 against rev-vdW-DF2": {"on_each_member's_sign": {"agree": 4, "disagree": 0, "too_close_to_tell": 8}, "on_each_pair's_order": {"agree": 28, "disagree": 1, "too_close_to_tell": 37}, "mean_difference": -39.6, "mean_absolute_difference_as_percent_of_the_mean_size": 46.3, "mean_absolute_difference_in_changes_between_members_as_percent_of_their_mean_size": 55.4}, "optB88-vdW against rev-vdW-DF2": {"on_each_member's_sign": {"agree": 5, "disagree": 0, "too_close_to_tell": 7}, "on_each_pair's_order": {"agree": 40, "disagree": 0, "too_close_to_tell": 26}, "mean_difference": 4.17, "mean_absolute_difference_as_percent_of_the_mean_size": 4.9, "mean_absolute_difference_in_changes_between_members_as_percent_of_their_mean_size": 7.2}, "RPBE against rev-vdW-DF2": {"on_each_member's_sign": {"agree": 5, "disagree": 0, "too_close_to_tell": 7}, "on_each_pair's_order": {"agree": 37, "disagree": 3, "too_close_to_tell": 26}, "mean_difference": -25.0, "mean_absolute_difference_as_percent_of_the_mean_size": 34.1, "mean_absolute_difference_in_changes_between_members_as_percent_of_their_mean_size": 43.9}}}]}